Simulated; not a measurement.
{"formula": "LaNi2In3", "space_group": "P6/mmm", "property": "Bader charges", "method": {"name": "r²SCAN, with Bader's analysis of the density", "program": "our DFT code", "known_error": "In our tests on over 100 crystals, our DFT code's and VASP's mean charges of an element differed by 0.01 e in the median, and by about 0.3 e at most, in perchlorates, where our DFT code's match a calculation with all the electrons."}, "notes": ["Sites are numbered by element in the order of the structure's list, and are given only where an element's atoms differ by 0.05 e or more.", "A Bader charge is not an oxidation state: in a salt it's usually smaller, and in an alloy it also counts how the atoms share the space.", "Our own script averages the atoms' charges, and gives any maximum of the density on a bond between two like atoms of a non-metal or metalloid to those atoms.", "Electrons between the atoms, as in an electride, count as an atom's unless the density has a maximum there."], "values": {"mean_charges_e": {"La": 1.45, "Ni": -0.58, "In": -0.1}, "charges_of_unlike_sites_e": {"La1": 1.4, "La2": 1.47, "In1": -0.14, "In2": -0.07}, "mean_basin_volumes_Å3": {"La": 23.4, "Ni": 16.7, "In": 21.6}}, "structure": {"cell": {"a": 9.787, "c": 4.393}, "sites": [["La", "1a", 0, 0, 0], ["La", "2d", "1/3", "2/3", 0.5], ["Ni", "6l", 0.1819, 0.3638, 0], ["In", "3f", 0.5, 0, 0], ["In", "6k", 0.2923, 0, 0.5]], "relaxed_in": "r²SCAN", "starting_structure": "a guess, made by putting other elements into a known structure and scaling its cell"}, "ground_state": {"method": "r²SCAN", "program": "our DFT code", "energy_above_hull_meV_per_atom": 49, "magnetic_order": "none"}, "run_times": {"this_property": ["Our DFT code, r²SCAN single point with Bader charges (18 atoms, 275 k-points): 81 s on 4 vCPUs (Intel Xeon)."]}}